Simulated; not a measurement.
{"formula": "NiPTe", "space_group": "Pmn2_1", "property": "plasma frequency and Fermi velocity", "method": {"name": "r²SCAN", "program": "The DFT code and BoltzTraP2 26.3.1", "known_error": "In our tests on 28 metals, its plasma frequencies missed the measured ones by 13% in the median and were mostly too high, most of all in the magnets Fe and FeSn, at 1.7 and 2.6 times the measured."}, "notes": ["BoltzTraP2 interpolated the bands from 798 irreducible k-points. The sums over the Fermi surface are at 300 K, without spin–orbit coupling. The plasma frequency is Drude's, unscreened. All electrons are taken to have one mean free path λ, which isn't calculated. Correlations that make electrons heavier are left out."], "structure": {"cell": {"a": 3.722, "b": 4.914, "c": 5.922}, "sites": [["P", "2a", 0, 0.0312, 0], ["Ni", "2a", 0, 0.2045, 0.3628], ["Te", "2a", 0, 0.454, 0.7423]], "relaxed_in": "r²SCAN", "starting_structure": "a guess, made by putting other elements into a known structure and scaling its cell"}, "values": {"plasma_frequency_eV": 4.51, "rms_fermi_velocity_1e5_m_per_s": 5.13, "resistivity_times_mean_free_path_1e-16_ohm_m2": 13.1, "lowest_plasma_frequency_eV": 4.22, "highest_plasma_frequency_eV": 4.68, "resistivity_times_mean_free_path_along_best_axis_1e-16_ohm_m2": 12.4, "resistivity_times_mean_free_path_along_worst_axis_1e-16_ohm_m2": 14.4}, "ground_state": {"method": "r²SCAN", "program": "dft", "energy_above_hull_meV_per_atom": 161, "magnetic_order": "none"}, "notes_on_the_results": {"notes": ["The plasma frequency is 4.68 eV along b, 4.62 along c and 4.22 along a, with a root mean square of 4.51. On their own k-mesh, these sums have 0.54 states per eV and atom at the Fermi level.", "The resistivity times λ is 12.4 × 10⁻¹⁶ Ω m² along c, 12.7 along b and 14.4 along a, with a harmonic mean of 13.1."]}, "run_times": {"this_property": ["r²SCAN single point with band energies (6 atoms, 400 k-points, bands at 128 k-points): 17 s on 4 vCPUs (AMD EPYC).", "r²SCAN single point with band energies, 4 runs (6 atoms, 400 k-points): from 8 s (bands at 315 k-points) to 18 s (bands at 798 k-points) on 16 vCPUs (AMD EPYC), summing to 51 s.", "BoltzTraP2, band interpolation and Boltzmann transport, 3 runs (6 atoms, 5 bands): from 6 s (128 irreducible k-points) to 8 s (798 irreducible k-points) on 4 vCPUs (AMD EPYC), summing to 20 s.", "Together these used 16 vCPU-minutes."]}}